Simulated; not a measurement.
{"series": "Adsorption of SiMe3Cl on AlN(10-10)", "what_changes": "how the surface is ended", "about": "These values are gathered from the members' own records, and the series may have further members that aren't given here. A pair of members is compared in the methods that have both. The methods disagree on it if two put it in opposite orders, each by more than any stated margin, and it's otherwise too close to tell if one is within that margin. Signs are counted likewise. A percentage is null where the mean size is within the margin. Agreement between methods doesn't show that they're right.", "quantities": [{"quantity": "adsorption energy, in eV", "methods_and_checks": ["Plane-wave PAW DFT, with one adsorbate in a periodic slab's cell. A learned potential proposed the poses, r²SCAN+rVV10 relaxed the best, and the other functionals took its lowest structure, which they relaxed again on metals and left as it was elsewhere, so another form may be lower in them. Each value is for the lowest structure found in which the adsorbate stays whole, counted from the clean slab and the free adsorbate, and is negative for binding. A member that reacted in every start, or in effect in its lowest structure, is missing. Reactions weren't searched for and no barrier was calculated, so a member with no remark on a lower product may be only metastable too. Members can also differ in their cell, as each one's coverage shows, and unlike surfaces in their slab's thickness and in how fully they're ended."], "members": [{"member": "bare AlN(10-10)", "note": "1.1 per nm²; Cl bonded to the surface's Al at 2.42 Å; the search also met a lower product of a reaction, at -2.93 eV in r²SCAN+rVV10; its class is unchecked against measurements", "r²SCAN+rVV10": -1.05, "rev-vdW-DF2": -0.96, "RPBE-D3": -0.98, "HSE06-D3": -1.24, "ωB97M-V": -1.12}, {"member": "AlN(10-10), with one F on each top Al and one H on each top N", "note": "1.1 per nm²; no bond to the surface; its class is unchecked against measurements", "r²SCAN+rVV10": -0.6, "rev-vdW-DF2": -0.5, "RPBE-D3": -0.54, "HSE06-D3": -0.66, "ωB97M-V": -0.64}, {"member": "AlN(10-10), with one NH₂ on each top Al and one H on each top N", "note": "1.1 per nm²; no bond to the surface; its class is unchecked against measurements", "r²SCAN+rVV10": -0.43, "rev-vdW-DF2": -0.37, "RPBE-D3": -0.45, "HSE06-D3": -0.5, "ωB97M-V": -0.46}, {"member": "AlN(10-10), with one OH on each top Al and one H on each top N", "note": "1.1 per nm²; no bond to the surface; counted from a metastable form of the clean slab; its class is unchecked against measurements", "r²SCAN+rVV10": -0.48, "rev-vdW-DF2": -0.39, "RPBE-D3": -0.43, "HSE06-D3": -0.54, "ωB97M-V": -0.51}], "agreement": {"margin": 0.05, "all methods": {"on_each_member's_sign": {"agree": 4, "disagree": 0}, "on_each_pair's_order": {"agree": 5, "disagree": 0, "too_close_to_tell": 1}}, "rev-vdW-DF2 against r²SCAN+rVV10": {"on_each_member's_sign": {"agree": 4, "disagree": 0}, "on_each_pair's_order": {"agree": 5, "disagree": 0, "too_close_to_tell": 1}, "mean_difference": 0.085, "mean_absolute_difference_as_percent_of_the_mean_size": 13.3, "mean_absolute_difference_in_changes_between_members_as_percent_of_their_mean_size": 6.1}, "RPBE-D3 against r²SCAN+rVV10": {"on_each_member's_sign": {"agree": 4, "disagree": 0}, "on_each_pair's_order": {"agree": 5, "disagree": 0, "too_close_to_tell": 1}, "mean_difference": 0.04, "mean_absolute_difference_as_percent_of_the_mean_size": 7.8, "mean_absolute_difference_in_changes_between_members_as_percent_of_their_mean_size": 14.1}, "HSE06-D3 against r²SCAN+rVV10": {"on_each_member's_sign": {"agree": 4, "disagree": 0}, "on_each_pair's_order": {"agree": 5, "disagree": 0, "too_close_to_tell": 1}, "mean_difference": -0.095, "mean_absolute_difference_as_percent_of_the_mean_size": 14.8, "mean_absolute_difference_in_changes_between_members_as_percent_of_their_mean_size": 20.2}, "ωB97M-V against r²SCAN+rVV10": {"on_each_member's_sign": {"agree": 4, "disagree": 0}, "on_each_pair's_order": {"agree": 5, "disagree": 0, "too_close_to_tell": 1}, "mean_difference": -0.0425, "mean_absolute_difference_as_percent_of_the_mean_size": 6.6, "mean_absolute_difference_in_changes_between_members_as_percent_of_their_mean_size": 6.6}}}]}